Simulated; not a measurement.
{"film": "amorphous In–Zn oxide (In:Zn = 2:1)", "defect": "an added N₂ molecule", "series": "N₂ molecules in amorphous In–Zn oxide (In:Zn = 2:1), from site to site", "method": "Plane-wave PAW DFT in our DFT code, at the one k-point (¼, ¼, ¼) and at the film's own fixed lattice. r²SCAN found the structures, with the middle of a smooth cutoff at 330 eV in the searches and then at 540 eV. HSE06, DD-PBE0 and HISS are single points at those structures, at 510 eV. DD-PBE0 has 1/ε∞ = 0.246 of exact exchange, by the film's calculated ε∞, and HISS is a double range-separated hybrid. An even number of electrons was relaxed without spin, and then tested for a lower magnetic state in r²SCAN, but not in the hybrids. \"HSE06, relaxed\" is no single point, but has each structure converged again in HSE06. At each charge DFT relaxed starting structures about the site. Where a first round of those gave a form of the wanted sort, with an even number of electrons, a learned potential proposed more. The lowest form of that sort was taken, which needn't be the lowest in the cell. Where hops were searched, it then settled, step by step, into any lower minimum that it reaches with its charge kept, either over less than 0.2 eV or, if that minimum is no hop away, by a way no higher than its lowest hop. The film wasn't annealed about it. Only whole, neutral N₂ was searched. The first starts lay within about 3.5 Å of the chosen O, and were followed wherever they relaxed to. No dispersion correction was added, which would lower a molecule's energy in the film. Its turning and rattling are treated as harmonic vibrations, which is crude in a wide void. A hop moves the defect by over 1.5 Å, or changes which anions are bonded to each other. It keeps its charge all the way, and in r²SCAN has a barrier back of at least 0.15 eV. Ways on which the charge leaves for a band weren't aimed at, and don't count. A hop may only cross the void that it's in, and leaving that can take several times as much, so the lowest doesn't show how mobile it is. It starts beside its cell's widest void, so the barriers to leaving that are probably higher than those between narrower places. A hop's barrier is r²SCAN's highest saddle over the start, with no zero-point energy or correction for images. Where it has several, those within 0.1 eV of that one were tested too, and some lower ones, as where its prefactor is large. Its rate adds the waiting time over any of them that lengthens the wait by a quarter or more in some method. An untested one may still be the slowest. A rate is along that one way, and counts no time in any minimum but the start. A hop's end may fall further. A single hop may be undone, so these aren't the activation energies of diffusion. Climbing-image nudged elastic bands (NEBs) ran towards the likeliest neighbouring minima. A saddle was sought at each hump, and any that converged was relaxed down both sides, until saddles, or NEBs with no hump, joined the two ends, or a few rounds had run. The lowest hops found are given, with each sort of end in turn. Rates are from harmonic transition-state theory with quantum modes and no thermal expansion, times Skodje and Truhlar's tunnelling factor for a parabolic barrier. A prefactor is one saddle's rate divided by exp(−barrier/kT), so it includes the zero-point energy, which the barrier leaves out. Every method's rate has r²SCAN's prefactor, in which any other mode within 15 cm⁻¹ of zero counts as 15. The modes are the whole cell's, at the lower cutoff. Structures and charges are r²SCAN's. A way that was still unjoined after a few rounds of NEBs was dropped, unless those put it under every joined hop, in which case more were run. In, Ga and Zn count as bonded to O, F or N within 2.65, 2.35 and 2.5 Å, and to Cl within 0.35 more. Two anions are bonded within 2.1 Å, or 2.3 with Cl. A metal's count of O leaves out an added O₂. Its bond to O is broken or made if it passes that length by 0.15 Å on both sides.", "film's_making": "The film is modelled by 8 cubic, periodic and stoichiometric cells of 168 atoms, with no surface and no hydrogen of their own. A learned potential cooled each from a melt, at 30 K/ps from 1,900 to 700 K, at no pressure. Most compositions were cooled more slowly, but those like this one then tend to crystallise. r²SCAN relaxed the cells to zero pressure, though a cube keeps a shear stress of about 1 GPa, and aged them: it put a vacancy (neutral, and +2) or a proton at each O, or a hydride beside each metal atom, relaxed, undid that and relaxed again, and kept any form that was over 0.04 eV lower with no O–O or metal–metal bond. A wider search can still find lower ones. A sputtered or ALD film isn't made so, and its structure may differ.", "known_errors": "At 14 sites of seven such defects in two compositions, r²SCAN's search was repeated with about twice the starts and paths. Two, of F and Cl in an O's place, found lower starts and hadn't ended. Of the others' 14 lowest barriers, eight stayed within 0.05 eV, and six fell, by 3 to 23%, so a lower hop is often missed. Converged again in cells four times as large, in r²SCAN at the lower cutoff, 13 barriers moved by 0.06 eV (root mean square; 4% of their mean), and one of them by about 20%. Another, which moves 26 atoms, didn't converge there. At the same structures, 94 r²SCAN barriers, none of them O₂'s, differed in VASP by 0.05 eV (root mean square; 4% of their mean), and the oxide ion's by 9%. Against the RPA at the same structures, 131 barriers of F, Cl, N₂ and the oxide ion differed by 8% in r²SCAN, 4% in HSE06, 5% in DD-PBE0 and 14% in HISS (root mean squares, over their mean of 1.3 eV). These defects' prefactors weren't tested, and nor was the harmonic approximation.", "lab_check": "We know of no measured barrier or rate that is surely this defect's, so these values are unchecked.", "cell": {"atoms": "In48 Zn24 O96", "side_Å": 13.01, "film's_density_g/cm³": 6.48}, "site": "cell 6, site 111, an O that was chosen beside its cell's widest void", "charges": [{"charge": "0", "start": {"it_is": "an N₂ molecule", "bonds": ["N–N at 1.099 Å"], "its_anions": [{"atom": "N", "its_metals_(and_how_many_O_each_has)": "Zn at 2.43 Å (4 O)", "Bader_charge_e": -0.08}, {"atom": "N", "its_metals_(and_how_many_O_each_has)": "none", "Bader_charge_e": -0.09}]}, "search": "12 relaxations at neighbouring places, 9 NEBs and 10 saddles, some of which may be the same", "hops": [{"hop": "N₂ moves to another place", "its_move_Å": 3.17, "saddles_on_the_way": 1, "film's_change": {"furthest_move": "N by 3.32 Å", "move_over_0.5_Å": "2 N and 1 O", "bonds_broken": "1 Zn–O"}, "saddle": {"its_unstable_mode_moves_most": "N", "bonds": ["N–N at 1.102 Å"], "its_anions": [{"atom": "N", "its_metals_(and_how_many_O_each_has)": "Zn at 2.38 Å (4 O)", "Bader_charge_e": -0.04}, {"atom": "N", "its_metals_(and_how_many_O_each_has)": "In at 2.48 Å (5 O)", "Bader_charge_e": -0.1}], "atoms_within_3.5_Å_of_the_moving_N_xyz": "N 0.00 0.00 0.00; N -0.82 -0.18 -0.71; O -1.35 0.00 2.07; In 1.71 -1.67 -0.66; O -0.06 -2.48 0.35; Zn -2.11 1.42 0.50; O -1.13 2.05 -1.25; O 2.50 0.29 -1.00; In 1.08 1.59 -2.15; In 0.10 -1.79 2.33; O 1.27 2.70 -0.17; O 0.81 -1.47 -2.59; O 2.53 -1.91 1.29", "imaginary_wavenumber_cm⁻¹": 98}, "end": {"it_is": "an N₂ molecule", "bonds": ["N–N at 1.100 Å"], "its_anions": [{"atom": "N", "its_metals_(and_how_many_O_each_has)": "In at 2.46 Å (6 O)", "Bader_charge_e": -0.09}, {"atom": "N", "its_metals_(and_how_many_O_each_has)": "Zn at 2.47 Å (4 O)", "Bader_charge_e": -0.09}]}, "end_over_the_start_eV": {"r²SCAN": 0.61, "HSE06": 0.7, "DD-PBE0": 0.7, "HISS": 0.71, "HSE06, relaxed": 0.72}, "barrier_eV": {"r²SCAN": 1.06, "HSE06": 1.08, "DD-PBE0": 1.08, "HISS": 1.08}, "barrier's_range_across_methods": {"eV": 0.03, "percent_of_their_mean": 3}, "zero-point_change_eV": 0.0, "rates": {"100 °C": {"prefactor_THz": 2.9, "log10_of_the_rate_per_second": {"r²SCAN": -1.8, "HSE06": -2.1, "DD-PBE0": -2.1, "HISS": -2.2}, "range_in_decades": 0.4}, "250 °C": {"prefactor_THz": 3.0, "log10_of_the_rate_per_second": {"r²SCAN": 2.3, "HSE06": 2.1, "DD-PBE0": 2.1, "HISS": 2.0}, "range_in_decades": 0.3}, "400 °C": {"prefactor_THz": 3.1, "log10_of_the_rate_per_second": {"r²SCAN": 4.6, "HSE06": 4.4, "DD-PBE0": 4.4, "HISS": 4.4}, "range_in_decades": 0.2}}, "notes": ["At the saddle, relaxing in HSE06 led to another structure, with a move of 0.6 Å, so that has no value."]}], "barriers_of_the_other_hops_that_were_found,_in_r²SCAN_at_the_lower_cutoff_eV": [1.22, 2.43]}], "note_on_the_runs": "A run of rough relaxations has up to four, with the time of all and the steps of the longest.", "run_times": ["rough r²SCAN relaxations of a search, in our DFT code, 3 runs (170 atoms): 588 to 1,977 s each on 4 vCPUs (AMD EPYC, Intel Xeon).", "rough r²SCAN bands, with their saddles and descents, in our DFT code, 9 runs (170 atoms): 1,062 to 4,078 s each on 4 vCPUs (AMD EPYC, AMD EPYC 9755, Intel Xeon).", "r²SCAN saddle search and single point, in our DFT code (170 atoms): 500 s on 8 vCPUs (Intel Xeon).", "single points in HSE06, DD-PBE0, HISS, with the search for lower states, in our DFT code, 2 runs (170 atoms): 38 to 39 s each on one H100.", "HSE06 saddle search and single point, in our DFT code (170 atoms): 94 s on one H100.", "r²SCAN relaxation and single point, in our DFT code (170 atoms): 548 s on 8 vCPUs (Intel Xeon).", "HSE06 relaxation and single point, in our DFT code (170 atoms): 24 s on one H100.", "the whole cell's rough r²SCAN force constants, by finite differences, in our DFT code, 2 runs (170 atoms): 232 to 251 s each on one H100."]}